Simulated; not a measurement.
{"material": "R-3c NaNO₃(0001) on C2/c ZnSiO₃(100)", "family": "junctions of semiconductors and insulators", "design": {"substrate": "ZnSiO3", "film": "NaNO3", "fit": 1}, "method": "One abrupt interface between two stoichiometric slabs in vacuum, at 0 K, with the film strained to the substrate. Indices are on the axes of each space group's standard setting. Each crystal was relaxed beforehand in r²SCAN+rVV10 in VASP. The learned potential PET-MAD ranked its faces and endings, and with D3 chose the arrangement, and but for magnetic metals and some other magnets set the film's thinning and inner displacements and each slab's far face, which DFT holds as they are. r²SCAN+rVV10 in our DFT code (PAW, 480 eV, dipole correction) relaxed up to 6 Å on each side of the interface, and the same atoms of each slab alone, for up to three pairs of endings. The values are those of the pair with the highest work of separation less the cost of its two cuts, which is the potential's less what the bare slabs gain in DFT. That pair's bare substrate is then looked up in a table, made once beforehand, of the slabs that this library's calculations relaxed for the same cut of that face. The lowest in the same cell and on the same k-mesh is taken, unless one on another mesh, or in a smaller cell that tiles this one, is clearly lower. Any with more paired anions is passed over. The table's slab is run as it stands, in this cell and on this k-mesh, and here it's 0.21 J/m² lower than the search's own. So the work of separation, the substrate's bare levels and the dipole are that slab's. The bare film is the search's own, and may not be its lowest. The film is then joined to that slab again, as it is wherever under 0.5 J/m² of work is left. On that build the new cell ends 0.15 J/m² below the first, so it's reported, and its positions from the learned potential are that placing's. The single points of both bare slabs are then that build's too, as are the bulk runs that line the slabs up. HSE06's edges are from an earlier build, and keep the places that they have there against the middle of r²SCAN+rVV10's gap. Band edges are those of the unstrained bulk crystals in HSE06, plus any spin–orbit shift, lined up by the atoms' potentials in each slab's middle, and followed to the interface along any field there. The spin–orbit shifts of ZnSiO₃ are from r²SCAN in VASP.", "check_against_measurements": {"summary": "The valence offsets were compared with published measurements on 103 pairs, whatever face was measured, and the conduction offsets on 40, many of them derived from measured gaps. They were 0.91 and 0.93 eV off (root mean square). Half of the valence offsets were within 0.38 eV, but 19 missed by over 1 eV, and the worst by 3.9 eV. Sorted afterwards, those with a face that is said to be made neutral by a partly filled plane, or with a warning of a field, did no better than predicting no change, and those with a gap of over 6 eV were about 1.2 eV off. The work and the dipole are unchecked. About a fifth of the library was added after this comparison: most of its magnets, ordered alloys and semimetals, every crystal of over 24 atoms, and those with Pr, Nd or a noble gas.", "properties": {"valence offset": {"bar": "missed, with a mean error in a change of 0.92 eV, against a bar of 0.35 and 1.76 for predicting no change", "least_change_taken_as_resolved": "0.95 eV"}, "conduction offset": {"bar": "missed, with a mean error in a change of 0.70 eV, against a bar of 0.35 and 1.42 for predicting no change", "least_change_taken_as_resolved": "0.95 eV"}}}, "known_limit": "Our DFT code often warns that a k-mesh, which is shifted off Γ, lacks the crystal's symmetry. For 107 bulk crystals with that warning, the HSE06 gaps were within 0.1 eV of VASP's. Its effect on the slabs is untested.", "warnings": ["Nothing tests how far the two crystals would react in time, or whether this interface could be grown. Other faces, endings or oxygen contents can give very different values."], "caution": "Some of these results are doubtful; see the notes after them.", "substrate": {"formula": "ZnSiO3", "space_group": "C2/c", "lattice_lengths_A": [9.714, 9.108, 5.284], "face": "(100)", "cells_in_the_ending": 1, "outer_planes_before_relaxing": "Zn₂, O₆ at 1.2 Å, Si₂ at 1.8 Å, Si₂ at 2.8 Å (the cut goes through a plane of Zn₄, and leaves it partly filled, with Zn₂)", "on_the_relaxed_bare_face": "each element's outermost atom lies at a depth of 0.0 Å for Zn, 0.3 Å for O and 1.0 Å for Si", "hse06_gap_eV": 5.55, "r2scan_rvv10_gap_without_spin_orbit_coupling_eV": 4.17, "spin_orbit_coupling_included": true, "bare_ionisation_energy_eV": 7.49, "bare_electron_affinity_eV": 1.94}, "film": {"formula": "NaNO3", "space_group": "R-3c", "lattice_lengths_A": [5.034, 5.034, 15.959], "face": "(0001)", "cells_in_the_ending": 2, "outer_planes_before_relaxing": "NO₃, Na₂ at 1.3 Å, N₂O₆ at 2.7 Å", "on_the_relaxed_bare_face": "each element's outermost atom lies at a depth of 0.0 Å for O, 0.0 Å for N and 1.1 Å for Na", "note": "The lattice lengths are the unstrained crystal's, and the bare levels the strained film's.", "hse06_gap_eV": 5.13, "r2scan_rvv10_gap_without_spin_orbit_coupling_eV": 3.6, "spin_orbit_coupling_included": false, "bare_ionisation_energy_eV": 8.77, "bare_electron_affinity_eV": 3.64}, "fit": "2 cells of NaNO₃(0001) on 1 of ZnSiO₃(100), with [11-20] along [001], in 48.1 Å² and 150 atoms; the film is strained by +5.0% and +4.5% in the plane and −6.4% along its normal", "values": {"valence_offset_eV": -0.55, "conduction_offset_eV": -0.97, "work_of_separation_J_per_m2": 0.57, "shortest_distance_across_A": 2.05, "interface_dipole_eV": 0.74, "alignment": "staggered (type II), with the lower conduction edge in NaNO₃ and the higher valence edge in ZnSiO₃"}, "standard_errors": {}, "definitions": {"valence_offset_eV": "The film's valence edge less the substrate's.", "conduction_offset_eV": "The film's conduction edge less the substrate's.", "work_of_separation_J_per_m2": "The energy to part the interface into two relaxed slabs, with the film still strained.", "shortest_distance_across_A": "The shortest distance between an atom of the substrate and one of the film.", "interface_dipole_eV": "How far joining raises the film's levels against the substrate's, from where a common vacuum level puts them."}, "search": ["the learned potential PET-MAD, with D3's dispersion, relaxed 32 placings, and has a work of separation of 0.60 J/m² for the first joined cell, against its own bare slabs", "ZnSiO₃ ends, before relaxing and in one cell of its face, in Zn₂, O₆ at 1.2 Å, Si₂ at 1.8 Å, Si₂ at 2.8 Å (the cut goes through a plane of Zn₄, and leaves it partly filled, with Zn₂)", "NaNO₃(0001) is made neutral by a partly filled outer plane, and ends, before relaxing and in 2 cells of its face, in NO₃, Na₂ at 1.3 Å, N₂O₆ at 2.7 Å"], "other_endings": [], "bonding": "shortest distance across 2.05 Å (O–Zn, the film's atom first); contacts within 1.17 times their covalent radii and 0.7 Å of both atoms' shortest: O–Zn 4.2 per nm² at 2.05–2.12 Å, Na–O 4.2 per nm² at 2.52–2.63 Å, Na–Si 2.1 per nm² at 3.07 Å", "structure": {"cell_A": [[5.284, 0.0, 0.0], [0.0, 9.108, 0.0], [0.0, 0.0, 50.4]], "symbols": "Zn Zn O O O O O O Si Si Si Si O O O O O O Zn Zn Zn Zn O O O O O O Si Si Si Si O O O O O O Zn Zn Zn Zn O O O O O O Si Si Si Si O O O O O O Zn Zn Zn Zn O O O O O O Si Si Si Si O O O O O O Zn Zn N O O O Na Na N O O O N O O O Na Na N O O O N O O O Na Na N O O O N O O O Na Na N O O O N O O O Na Na N O O O N O O O Na Na N O O O N O O O Na Na N O O O", "substrate_atoms": 80, "positions_from_the_learned_potential_A": [[5.17, 0.92, 6.99], [0.04, 6.56, 7.32], [0.85, 2.44, 7.32], [3.46, 6.56, 7.28], [3.38, 0.82, 7.47], [0.7, 8.33, 7.52], [4.05, 4.09, 7.61], [1.33, 5.0, 7.57], [0.3, 3.71, 8.05], [2.95, 5.25, 8.02], [3.31, 0.79, 9.05], [0.71, 8.4, 9.16], [4.83, 0.36, 9.62], [2.2, 8.81, 9.63], [0.36, 3.78, 9.69], [2.96, 5.3, 9.66], [2.93, 2.17, 9.81], [0.28, 6.93, 9.72], [1.37, 5.46, 10.86], [4.0, 3.56, 10.82], [1.35, 2.39, 10.82], [3.98, 6.66, 10.79], [2.46, 6.9, 11.94], [5.1, 2.2, 11.94], [4.99, 5.33, 11.96], [2.35, 3.78, 11.96], [0.68, 8.85, 12.13], [3.32, 0.26, 12.13], [2.15, 8.33, 12.62], [4.79, 0.77, 12.62], [4.99, 5.33, 13.59], [2.35, 3.78, 13.59], [1.17, 4.81, 14.08], [3.81, 4.3, 14.08], [2.14, 8.34, 14.25], [4.78, 0.77, 14.25], [4.68, 6.76, 14.27], [2.04, 2.35, 14.27], [3.12, 0.95, 15.37], [0.48, 8.16, 15.37], [3.12, 6.95, 15.37], [0.48, 2.15, 15.37], [4.2, 2.35, 16.47], [1.56, 6.76, 16.47], [1.45, 0.77, 16.49], [4.09, 8.34, 16.49], [2.42, 4.3, 16.66], [5.07, 4.81, 16.66], [3.89, 3.78, 17.15], [1.25, 5.33, 17.15], [1.45, 0.77, 18.12], [4.09, 8.33, 18.12], [2.91, 0.26, 18.61], [0.27, 8.85, 18.61], [3.88, 3.79, 18.78], [1.24, 5.32, 18.78], [1.16, 2.2, 18.81], [3.8, 6.9, 18.81], [4.86, 5.48, 19.94], [2.22, 3.63, 19.94], [4.89, 2.46, 19.89], [2.25, 6.65, 19.89], [0.69, 6.9, 20.97], [3.34, 2.21, 20.97], [3.17, 5.29, 21.04], [0.53, 3.82, 21.04], [4.21, 8.83, 21.19], [1.57, 0.28, 21.19], [0.42, 8.32, 21.64], [3.06, 0.8, 21.64], [3.14, 5.29, 22.7], [0.49, 3.83, 22.7], [4.64, 4.89, 23.18], [2.0, 4.22, 23.18], [0.36, 8.4, 23.29], [3.01, 0.71, 23.29], [2.74, 6.69, 23.35], [0.09, 2.42, 23.35], [3.82, 8.07, 23.67], [1.18, 1.04, 23.67], [1.84, 2.15, 43.39], [2.52, 1.1, 43.38], [2.42, 3.26, 43.41], [0.59, 2.09, 43.37], [4.42, 3.47, 42.3], [1.85, 8.48, 42.04], [4.49, 0.65, 40.86], [3.78, 1.67, 40.8], [3.96, 8.63, 41.0], [0.45, 0.75, 40.8], [1.8, 5.25, 41.09], [1.16, 6.32, 41.24], [1.18, 4.18, 40.93], [3.05, 5.26, 41.1], [4.49, 6.68, 39.72], [1.81, 2.25, 39.6], [4.47, 3.73, 38.37], [5.08, 2.64, 38.34], [5.12, 4.8, 38.39], [3.22, 3.76, 38.39], [1.82, 8.22, 38.42], [2.44, 7.13, 38.48], [2.46, 0.19, 38.41], [0.57, 8.23, 38.39], [1.83, 5.22, 37.09], [4.47, 0.67, 37.09], [1.82, 2.19, 35.84], [1.19, 3.28, 35.85], [1.22, 1.1, 35.84], [3.07, 2.17, 35.84], [4.46, 6.74, 35.84], [3.83, 7.84, 35.85], [3.86, 5.65, 35.84], [0.43, 6.72, 35.84], [1.83, 8.25, 34.6], [4.47, 3.7, 34.6], [1.83, 5.21, 33.35], [2.46, 4.12, 33.35], [2.44, 6.3, 33.35], [0.59, 5.23, 33.35], [4.47, 0.66, 33.35], [5.11, 8.67, 33.35], [5.08, 1.75, 33.35], [3.23, 0.68, 33.35], [4.47, 6.74, 32.11], [1.83, 2.18, 32.11], [4.48, 3.73, 30.78], [3.86, 4.83, 30.72], [3.84, 2.65, 30.8], [0.45, 3.73, 30.82], [1.82, 8.23, 30.83], [1.21, 0.21, 30.87], [1.18, 7.15, 30.82], [3.07, 8.21, 30.81], [4.48, 0.6, 29.58], [1.81, 5.28, 29.45], [4.51, 6.71, 28.12], [5.15, 5.63, 27.98], [5.14, 7.78, 28.28], [3.26, 6.7, 28.1], [1.8, 2.19, 28.34], [2.49, 1.16, 28.41], [2.36, 3.31, 28.19], [0.56, 2.13, 28.41], [1.88, 8.47, 26.88], [4.46, 3.5, 27.11], [4.46, 0.69, 25.83], [3.77, 1.73, 25.86], [3.9, 8.68, 25.81], [0.43, 0.77, 25.84]], "relaxed_positions_A": [[5.17, 0.92, 6.99], [0.04, 6.56, 7.32], [0.85, 2.44, 7.32], [3.46, 6.56, 7.28], [3.38, 0.82, 7.47], [0.7, 8.33, 7.52], [4.05, 4.09, 7.61], [1.33, 5.0, 7.57], [0.3, 3.71, 8.05], [2.95, 5.25, 8.02], [3.31, 0.79, 9.05], [0.71, 8.4, 9.16], [4.83, 0.36, 9.62], [2.2, 8.81, 9.63], [0.36, 3.78, 9.69], [2.96, 5.3, 9.66], [2.93, 2.17, 9.81], [0.28, 6.93, 9.72], [1.37, 5.46, 10.86], [4.0, 3.56, 10.82], [1.35, 2.39, 10.82], [3.98, 6.66, 10.79], [2.46, 6.9, 11.94], [5.1, 2.2, 11.94], [4.99, 5.33, 11.96], [2.35, 3.78, 11.96], [0.68, 8.85, 12.13], [3.32, 0.26, 12.13], [2.15, 8.33, 12.62], [4.79, 0.77, 12.62], [4.99, 5.33, 13.59], [2.35, 3.78, 13.59], [1.17, 4.81, 14.08], [3.81, 4.3, 14.08], [2.14, 8.34, 14.25], [4.78, 0.77, 14.25], [4.68, 6.76, 14.27], [2.04, 2.35, 14.27], [3.12, 0.95, 15.37], [0.48, 8.16, 15.37], [3.12, 6.95, 15.37], [0.48, 2.15, 15.37], [4.2, 2.35, 16.47], [1.56, 6.76, 16.47], [1.45, 0.77, 16.49], [4.09, 8.34, 16.49], [2.42, 4.3, 16.66], [5.07, 4.81, 16.66], [3.89, 3.78, 17.15], [1.25, 5.33, 17.15], [1.45, 0.77, 18.12], [4.09, 8.33, 18.12], [2.91, 0.26, 18.61], [0.27, 8.85, 18.61], [3.89, 3.8, 18.78], [1.25, 5.3, 18.79], [1.15, 2.21, 18.8], [3.79, 6.9, 18.79], [4.86, 5.49, 19.91], [2.22, 3.61, 19.94], [4.89, 2.43, 19.89], [2.25, 6.66, 19.9], [0.67, 6.91, 20.94], [3.32, 2.2, 20.95], [3.21, 5.28, 21.05], [0.55, 3.77, 21.09], [4.15, 8.81, 21.13], [1.5, 0.3, 21.12], [0.36, 8.33, 21.6], [3.0, 0.77, 21.61], [3.17, 5.32, 22.7], [0.54, 3.82, 22.73], [4.66, 4.87, 23.24], [2.03, 4.27, 23.21], [0.33, 8.4, 23.23], [2.96, 0.73, 23.24], [2.78, 6.72, 23.34], [0.2, 2.51, 23.58], [3.81, 8.13, 23.81], [1.17, 0.96, 23.84], [1.84, 2.17, 43.12], [2.51, 1.12, 43.1], [2.41, 3.28, 43.13], [0.59, 2.11, 43.1], [4.41, 3.49, 42.03], [1.84, 8.5, 41.77], [4.48, 0.67, 40.59], [3.77, 1.69, 40.53], [3.96, 8.65, 40.73], [0.44, 0.77, 40.52], [1.8, 5.27, 40.82], [1.16, 6.34, 40.97], [1.17, 4.2, 40.66], [3.05, 5.28, 40.82], [4.49, 6.7, 39.45], [1.81, 2.27, 39.32], [4.47, 3.75, 38.1], [5.07, 2.66, 38.07], [5.12, 4.82, 38.12], [3.22, 3.78, 38.11], [1.82, 8.24, 38.15], [2.43, 7.15, 38.21], [2.46, 0.21, 38.14], [0.57, 8.25, 38.11], [1.82, 5.24, 36.82], [4.46, 0.69, 36.82], [1.81, 2.21, 35.57], [1.18, 3.3, 35.58], [1.21, 1.12, 35.57], [3.06, 2.19, 35.57], [4.46, 6.76, 35.57], [3.82, 7.86, 35.58], [3.85, 5.67, 35.57], [0.42, 6.74, 35.57], [1.82, 8.27, 34.32], [4.46, 3.72, 34.32], [1.83, 5.23, 33.08], [2.46, 4.14, 33.08], [2.43, 6.32, 33.08], [0.58, 5.25, 33.07], [4.47, 0.68, 33.08], [5.1, 8.69, 33.08], [5.07, 1.77, 33.08], [3.22, 0.7, 33.07], [4.46, 6.76, 31.84], [1.82, 2.2, 31.84], [4.5, 3.76, 30.5], [3.92, 4.87, 30.41], [3.83, 2.71, 30.57], [0.46, 3.71, 30.53], [1.8, 8.23, 30.57], [1.15, 0.19, 30.65], [1.2, 7.13, 30.52], [3.05, 8.26, 30.54], [4.44, 0.76, 29.35], [1.84, 5.17, 29.18], [4.52, 6.73, 27.81], [5.29, 5.8, 27.48], [5.01, 7.84, 28.13], [3.28, 6.56, 27.81], [1.78, 2.21, 28.07], [2.37, 1.11, 28.23], [2.44, 3.26, 27.93], [0.53, 2.24, 28.03], [1.8, 8.25, 27.1], [4.85, 3.81, 25.64], [4.43, 0.67, 25.85], [3.87, 1.74, 25.95], [3.75, 8.7, 25.78], [0.41, 0.57, 25.79]], "largest_force_eV_per_A": 0.189}, "notes_on_the_results": {"warnings": ["ZnSiO₃'s bare levels, and so the dipole, are those of its partly filled plane, and may be far from a real surface's. So may the line-up, where the crystals hardly bond.", "In the slab of NaNO₃, the elements' potentials have shifted from the bulk's by amounts that differ by 0.34 eV, and their mean places its edges.", "NaNO₃'s bare levels, and so the dipole, are those of its partly filled plane, and may be far from a real surface's. So may the line-up, where the crystals hardly bond.", "The joined cell has rearranged, moving an atom of Zn in ZnSiO₃ by 2.8 Å and an atom of Na in NaNO₃ by 1.3 Å, and another search could end elsewhere.", "Alone, the slab of ZnSiO₃ has rearranged, moving an atom of Zn by 2.8 Å, much as in the joined cell. Its bare levels are that slab's, and the work is measured against it.", "The comparison with measurements had each search's own bare slabs and joined cell, so it doesn't test a work that is found this way."]}, "run_times": ["structure search with the learned potential PET-MAD and D3 (150 atoms): 818 s on 16 vCPUs (AMD EPYC).", "r²SCAN+rVV10 potentials and edges of a bulk crystal in our DFT code, 2 runs (10 to 20 atoms): 6 to 7 s each on 16 vCPUs (AMD EPYC).", "HSE06 band edges of a bulk crystal in our DFT code, 2 runs (10 to 20 atoms): 7 to 13 s each on 16 vCPUs (AMD EPYC).", "r²SCAN+rVV10 relaxation of a slab in our DFT code, 3 runs (70 to 150 atoms): 77 to 950 s each on 16 vCPUs (Intel Xeon).", "r²SCAN+rVV10 single point of a slab in our DFT code, 3 runs (70 to 150 atoms): 22 to 99 s each on 16 vCPUs (Intel Xeon).", "r²SCAN+rVV10 single point of the table's slab in our DFT code (80 atoms): 18 s on 16 vCPUs (AMD EPYC).", "r²SCAN+rVV10 single point of a slab in our DFT code, 4 runs (70 to 150 atoms): 35 to 268 s each on 8 vCPUs (Intel Xeon).", "potentials and band edges of a bulk crystal in our DFT code, in r²SCAN+rVV10, 2 runs (10 to 20 atoms): 7 to 15 s each on 16 vCPUs (Intel Xeon).", "search of a film's placings with the learned potential PET-MAD and D3 (150 atoms): 139 s on 16 vCPUs (AMD EPYC).", "r²SCAN+rVV10 relaxation of a slab in our DFT code (150 atoms): 586 s on 16 vCPUs (Intel Xeon).", "HSE06 band edges of ZnSiO₃, at listed points and over the zone, in our DFT code (20 atoms): 12 s on 16 vCPUs (AMD EPYC).", "HSE06 band edges of NaNO₃, at listed points and over the zone, in our DFT code (10 atoms): 10 s on 16 vCPUs (AMD EPYC)."]}